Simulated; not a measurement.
{"material": "I4/mmm La₂O₂Te(101) on C2/m HgCdO₂(100)", "family": "junctions of semiconductors and insulators", "design": {"substrate": "HgCdO2", "film": "La2O2Te", "fit": 1}, "method": "One abrupt interface between two stoichiometric slabs in vacuum, at 0 K, with the film strained to the substrate. Indices are on the axes of each space group's standard setting. Each crystal was relaxed beforehand in r²SCAN+rVV10 in VASP. The learned potential PET-MAD ranked its faces and endings, and with D3 chose the arrangement, and but for magnetic metals and some other magnets set the film's thinning and inner displacements and each slab's far face, which DFT holds as they are. r²SCAN+rVV10 in our DFT code (PAW, 480 eV, dipole correction) relaxed up to 6 Å on each side of the interface, and the same atoms of each slab alone, for up to three pairs of endings. The values are those of the pair with the highest work of separation less the cost of its two cuts, which is the potential's less what the bare slabs gain in DFT. Band edges are those of the unstrained bulk crystals in HSE06, plus any spin–orbit shift from r²SCAN in VASP, lined up by the atoms' potentials in each slab's middle, and followed to the interface along any field there.", "check_against_measurements": {"summary": "The valence offsets were compared with published measurements on 103 pairs, whatever face was measured, and the conduction offsets on 40, many of them derived from measured gaps. They were 0.91 and 0.93 eV off (root mean square). Half of the valence offsets were within 0.38 eV, but 19 missed by over 1 eV, and the worst by 3.9 eV. Sorted afterwards, those with a face that is said to be made neutral by a partly filled plane, or with a warning of a field, did no better than predicting no change, and those with a gap of over 6 eV were about 1.2 eV off. The work and the dipole are unchecked. About a fifth of the library was added after this comparison: most of its magnets, ordered alloys and semimetals, every crystal of over 24 atoms, and those with Pr, Nd or a noble gas.", "properties": {"valence offset": {"bar": "missed, with a mean error in a change of 0.92 eV, against a bar of 0.35 and 1.76 for predicting no change", "least_change_taken_as_resolved": "0.95 eV"}, "conduction offset": {"bar": "missed, with a mean error in a change of 0.70 eV, against a bar of 0.35 and 1.42 for predicting no change", "least_change_taken_as_resolved": "0.95 eV"}}}, "known_limit": "Our DFT code often warns that a k-mesh, which is shifted off Γ, lacks the crystal's symmetry. For 107 bulk crystals with that warning, the HSE06 gaps were within 0.1 eV of VASP's. Its effect on the slabs is untested.", "warnings": ["Nothing tests how far the two crystals would react in time, or whether this interface could be grown. Other faces, endings or oxygen contents can give very different values."], "caution": "Some of these results are doubtful; see the notes after them.", "substrate": {"formula": "HgCdO2", "space_group": "C2/m", "lattice_lengths_A": [6.019, 3.463, 6.466], "face": "(100)", "cells_in_the_ending": 1, "outer_planes_before_relaxing": "O, HgCd at 0.7 Å, O at 1.4 Å, O at 2.9 Å", "on_the_relaxed_bare_face": "each element's outermost atom lies at a depth of 0.0 Å for O, 0.5 Å for Hg and 0.6 Å for Cd", "hse06_gap_eV": 1.85, "r2scan_rvv10_gap_without_spin_orbit_coupling_eV": 0.79, "spin_orbit_coupling_included": true, "bare_ionisation_energy_eV": 6.46, "bare_electron_affinity_eV": 4.61}, "film": {"formula": "La2O2Te", "space_group": "I4/mmm", "lattice_lengths_A": [4.113, 4.113, 13.07], "face": "(101)", "cells_in_the_ending": 1, "outer_planes_before_relaxing": "La, O at 0.4 Å, Te at 1.3 Å, O at 2.3 Å", "on_the_relaxed_bare_face": "each element's outermost atom lies at a depth of 0.0 Å for La, 0.1 Å for O and 1.0 Å for Te", "note": "The lattice lengths are the unstrained crystal's, and the bare levels the strained film's.", "hse06_gap_eV": 2.62, "r2scan_rvv10_gap_without_spin_orbit_coupling_eV": 2.46, "spin_orbit_coupling_included": true, "bare_ionisation_energy_eV": 3.24, "bare_electron_affinity_eV": 0.62}, "fit": "3 cells of La₂O₂Te(101) on 4 of HgCdO₂(100), with [13-1] along [021], in 89.6 Å² and 203 atoms; the film is strained by +4.8% and +1.1% in the plane and −1.4% along its normal", "values": {"valence_offset_eV": 1.69, "conduction_offset_eV": 2.46, "work_of_separation_J_per_m2": 0.75, "shortest_distance_across_A": 2.56, "interface_dipole_eV": -1.53, "alignment": "staggered (type II), with the lower conduction edge in HgCdO₂ and the higher valence edge in La₂O₂Te"}, "standard_errors": {"valence_offset_eV": 0.2, "conduction_offset_eV": 0.2, "interface_dipole_eV": 0.2}, "definitions": {"valence_offset_eV": "The film's valence edge less the substrate's.", "conduction_offset_eV": "The film's conduction edge less the substrate's.", "work_of_separation_J_per_m2": "The energy to part the interface into two relaxed slabs, with the film still strained.", "shortest_distance_across_A": "The shortest distance between an atom of the substrate and one of the film.", "interface_dipole_eV": "How far joining raises the film's levels against the substrate's, from where a common vacuum level puts them.", "standard_errors": "Rough allowances for tied endings, a field in a slab, charge in r²SCAN's bands or a semimetal's gap on the k-mesh. They aren't statistical, and leave out the method's own error."}, "search": ["the learned potential PET-MAD, with D3's dispersion, relaxed 32 placings, and has a work of separation of 0.94 J/m² for this one", "HgCdO₂ ends, before relaxing and in one cell of its face, in O, HgCd at 0.7 Å, O at 1.4 Å, O at 2.9 Å", "La₂O₂Te ends, before relaxing and in one cell of its face, in La, O at 0.4 Å, Te at 1.3 Å, O at 2.3 Å"], "other_endings": [], "bonding": "shortest distance across 2.56 Å (La–O, the film's atom first); contacts within 1.17 times their covalent radii and 0.7 Å of both atoms' shortest: La–O 6.7 per nm² at 2.56–2.79 Å, La–Cd 2.2 per nm² at 3.17–3.30 Å, La–Hg 2.2 per nm² at 3.31–3.35 Å", "structure": {"cell_A": [[6.927, 6.466, 0.0], [-6.927, 6.466, 0.0], [0.0, 0.0, 56.0]], "symbols": "O Hg Cd O O Hg Cd O O Hg Cd O O Hg Cd O O Hg Cd O O Hg Cd O O Hg Cd O O Hg Cd O O Hg Cd O O Hg Cd O O Hg Cd O O Hg Cd O O Hg Cd O O Hg Cd O O Hg Cd O O Hg Cd O O Hg Cd O O Hg Cd O O Hg Cd O O Hg Cd O O Hg Cd O O Hg Cd O O Hg Cd O O Hg Cd O O Hg Cd O O Hg Cd O O Hg Cd O O Hg Cd O O Hg Cd O O Hg Cd O O Hg Cd O O Hg Cd O La O Te O La La O Te O La La O Te O La La O Te O La La O Te O La La O Te O La La O Te O La La O Te O La La O Te O La La O Te O La La O Te O La La O Te O La La O Te O La La O Te O La La O Te O La", "substrate_atoms": 128, "positions_from_the_learned_potential_A": [[-1.73, 10.07, 7.36], [5.2, 5.49, 7.88], [-3.46, 8.83, 7.99], [-1.73, 7.39, 8.43], [-3.46, 9.18, 10.23], [3.46, 4.57, 10.84], [-1.73, 7.8, 10.77], [3.46, 6.44, 11.44], [-1.73, 8.35, 13.01], [-1.73, 10.22, 13.69], [-3.46, 6.99, 13.69], [5.19, 5.63, 14.38], [-3.46, 7.6, 15.92], [-3.46, 9.47, 16.61], [5.19, 6.24, 16.61], [3.46, 4.88, 17.29], [-1.73, 6.85, 18.83], [-1.73, 8.72, 19.52], [3.46, 5.49, 19.52], [-1.73, 10.59, 20.21], [3.46, 6.1, 21.75], [-3.46, 7.97, 22.43], [-1.73, 11.2, 22.43], [3.46, 3.37, 23.12], [5.28, 5.33, 24.75], [-1.7, 7.15, 25.47], [3.56, 3.89, 25.28], [-1.6, 8.99, 26.2], [3.62, 4.26, 27.54], [-3.49, 6.37, 28.85], [-1.66, 9.38, 28.51], [-3.61, 8.37, 29.01], [1.73, 3.6, 7.36], [1.73, 5.49, 7.88], [-0.0, 2.37, 7.99], [-5.2, 7.39, 8.43], [0.0, 2.71, 10.23], [0.0, 4.57, 10.84], [-5.2, 7.8, 10.77], [-0.0, 6.44, 11.44], [1.73, 1.89, 13.01], [1.73, 3.76, 13.69], [0.0, 0.53, 13.69], [1.73, 5.63, 14.38], [-0.0, 1.14, 15.92], [-0.0, 3.01, 16.61], [1.73, 6.24, 16.61], [-0.0, 4.88, 17.29], [-5.19, 6.85, 18.83], [1.73, 2.26, 19.52], [-0.0, 5.49, 19.52], [1.73, 4.12, 20.21], [0.0, 6.1, 21.75], [-0.0, 1.5, 22.43], [1.73, 4.74, 22.43], [0.0, 3.37, 23.12], [1.73, 5.26, 24.77], [-5.2, 7.06, 25.27], [-0.09, 3.9, 25.3], [1.73, 2.52, 25.69], [-0.14, 4.29, 27.58], [-0.06, 12.83, 28.83], [1.73, 3.02, 27.79], [0.11, 1.9, 28.98], [1.73, 10.07, 7.36], [-5.19, 5.49, 7.88], [-0.0, 8.83, 7.99], [1.73, 7.39, 8.43], [0.0, 9.18, 10.23], [0.0, 11.04, 10.84], [1.73, 7.8, 10.77], [-0.0, 12.91, 11.44], [1.73, 8.35, 13.01], [1.73, 10.22, 13.69], [0.0, 6.99, 13.69], [-5.19, 5.63, 14.38], [0.0, 7.6, 15.92], [0.0, 9.47, 16.61], [-5.19, 6.24, 16.61], [-0.0, 11.34, 17.29], [1.73, 6.85, 18.83], [1.73, 8.72, 19.52], [0.0, 11.95, 19.52], [1.73, 10.59, 20.21], [-0.0, 12.57, 21.75], [-0.0, 7.97, 22.43], [1.73, 11.2, 22.43], [0.0, 9.84, 23.12], [-5.2, 5.16, 24.83], [1.73, 7.12, 25.37], [-0.02, 10.3, 25.29], [1.73, 9.02, 26.0], [0.08, 10.82, 28.85], [-0.08, 6.15, 28.21], [1.75, 9.32, 28.15], [0.13, 7.96, 29.01], [-1.73, 3.6, 7.36], [-1.73, 5.49, 7.88], [3.46, 8.83, 7.99], [5.19, 7.39, 8.43], [3.46, 9.18, 10.23], [-3.46, 4.57, 10.84], [5.19, 7.8, 10.77], [-3.46, 6.44, 11.44], [-1.73, 1.89, 13.01], [-1.73, 3.76, 13.69], [3.46, 6.99, 13.69], [-1.73, 5.63, 14.38], [3.46, 7.6, 15.92], [3.46, 9.47, 16.61], [-1.73, 6.24, 16.61], [-3.46, 4.88, 17.29], [5.19, 6.85, 18.83], [-1.73, 2.26, 19.52], [-3.46, 5.49, 19.52], [-1.73, 4.12, 20.21], [-3.46, 6.1, 21.75], [3.46, 7.97, 22.43], [-1.73, 4.74, 22.43], [-3.46, 3.37, 23.12], [-1.81, 5.32, 24.75], [5.17, 7.17, 25.47], [-3.44, 3.84, 25.28], [-1.86, 2.55, 26.2], [-3.62, 4.35, 28.89], [3.54, 6.11, 28.17], [-1.84, 2.97, 28.51], [3.35, 7.9, 28.98], [-1.23, 8.96, 48.64], [4.76, 4.64, 48.48], [1.25, 2.5, 47.65], [-1.96, 8.95, 46.57], [3.83, 4.64, 46.34], [-0.2, 4.64, 44.98], [-1.35, 11.11, 44.69], [2.37, 2.49, 43.73], [-0.8, 4.64, 42.76], [-1.89, 11.11, 42.41], [0.97, 4.63, 41.19], [-0.13, 2.48, 40.84], [-3.31, 8.95, 39.86], [0.45, 4.64, 38.89], [-0.64, 2.49, 38.54], [2.22, 4.63, 37.32], [1.12, 2.48, 36.97], [-2.06, 8.95, 35.99], [1.67, 4.64, 35.06], [0.59, 2.49, 34.69], [3.38, 4.65, 33.28], [2.31, 2.47, 33.16], [-0.93, 8.97, 32.17], [2.55, 4.68, 31.18], [1.68, 2.45, 30.92], [5.69, 6.8, 48.64], [-2.17, 2.49, 48.48], [1.25, 6.81, 47.65], [4.96, 6.8, 46.57], [3.83, 8.95, 46.34], [-0.2, 8.95, 44.98], [-1.35, 2.49, 44.69], [2.37, 6.8, 43.73], [-0.8, 8.95, 42.76], [-1.89, 2.49, 42.41], [0.97, 8.94, 41.19], [-0.13, 6.79, 40.84], [3.62, 6.8, 39.86], [0.45, 8.95, 38.89], [-0.64, 6.8, 38.54], [2.22, 8.94, 37.32], [1.12, 6.79, 36.97], [4.87, 6.8, 35.99], [1.66, 8.93, 35.09], [0.57, 6.79, 34.69], [3.44, 8.97, 33.46], [2.31, 6.81, 33.17], [6.03, 6.76, 32.15], [2.54, 9.0, 31.42], [1.72, 6.94, 30.92], [-1.23, 4.65, 48.64], [-2.17, 6.8, 48.48], [1.25, 11.12, 47.65], [-1.96, 4.64, 46.57], [-3.09, 6.8, 46.34], [-0.2, 0.33, 44.98], [-1.35, 6.8, 44.69], [-4.56, 4.64, 43.73], [6.13, 6.79, 42.76], [-1.89, 6.8, 42.41], [-5.96, 6.79, 41.19], [-0.13, 11.1, 40.84], [-3.31, 4.64, 39.86], [-6.47, 6.79, 38.89], [-0.64, 11.11, 38.54], [-4.71, 6.79, 37.32], [1.12, 11.1, 36.97], [-2.06, 4.64, 35.99], [-5.26, 6.8, 35.08], [0.53, 11.1, 34.71], [-3.52, 6.76, 33.38], [-4.62, 4.63, 33.26], [-0.89, 4.66, 31.96], [-4.42, 6.7, 31.31], [1.62, 11.0, 31.01]], "relaxed_positions_A": [[-1.73, 10.07, 7.36], [5.2, 5.49, 7.88], [-3.46, 8.83, 7.99], [-1.73, 7.39, 8.43], [-3.46, 9.18, 10.23], [3.46, 4.57, 10.84], [-1.73, 7.8, 10.77], [3.46, 6.44, 11.44], [-1.73, 8.35, 13.01], [-1.73, 10.22, 13.69], [-3.46, 6.99, 13.69], [5.19, 5.63, 14.38], [-3.46, 7.6, 15.92], [-3.46, 9.47, 16.61], [5.19, 6.24, 16.61], [3.46, 4.88, 17.29], [-1.73, 6.85, 18.83], [-1.73, 8.72, 19.52], [3.46, 5.49, 19.52], [-1.73, 10.59, 20.21], [3.46, 6.1, 21.75], [-3.46, 7.97, 22.43], [-1.73, 11.2, 22.43], [3.46, 3.37, 23.12], [5.28, 5.34, 24.73], [-1.7, 7.17, 25.46], [3.57, 3.9, 25.29], [-1.6, 9.01, 26.2], [3.62, 4.3, 27.51], [-3.5, 6.42, 28.83], [-1.65, 9.44, 28.59], [-3.6, 8.43, 28.96], [1.73, 3.6, 7.36], [1.73, 5.49, 7.88], [-0.0, 2.37, 7.99], [-5.2, 7.39, 8.43], [0.0, 2.71, 10.23], [0.0, 4.57, 10.84], [-5.2, 7.8, 10.77], [-0.0, 6.44, 11.44], [1.73, 1.89, 13.01], [1.73, 3.76, 13.69], [0.0, 0.53, 13.69], [1.73, 5.63, 14.38], [0.0, 1.14, 15.92], [0.0, 3.01, 16.61], [1.73, 6.24, 16.61], [0.0, 4.88, 17.29], [-5.19, 6.85, 18.83], [1.73, 2.26, 19.52], [0.0, 5.49, 19.52], [1.73, 4.12, 20.21], [0.0, 6.1, 21.75], [0.0, 1.5, 22.43], [1.73, 4.74, 22.43], [0.0, 3.37, 23.12], [1.74, 5.27, 24.73], [-5.19, 7.07, 25.28], [-0.1, 3.91, 25.3], [1.73, 2.53, 25.68], [-0.13, 4.34, 27.53], [-0.05, 12.88, 28.82], [1.74, 3.08, 27.79], [0.13, 1.96, 28.94], [1.73, 10.07, 7.36], [-5.19, 5.49, 7.88], [-0.0, 8.83, 7.99], [1.73, 7.39, 8.43], [0.0, 9.18, 10.23], [0.0, 11.04, 10.84], [1.73, 7.8, 10.77], [-0.0, 12.91, 11.44], [1.73, 8.35, 13.01], [1.73, 10.22, 13.69], [0.0, 6.99, 13.69], [-5.19, 5.63, 14.38], [0.0, 7.6, 15.92], [0.0, 9.47, 16.61], [-5.19, 6.24, 16.61], [0.0, 11.34, 17.29], [1.73, 6.85, 18.83], [1.73, 8.72, 19.52], [0.0, 11.95, 19.52], [1.73, 10.59, 20.21], [0.0, 12.57, 21.75], [0.0, 7.97, 22.43], [1.73, 11.2, 22.43], [0.0, 9.84, 23.12], [-5.19, 5.16, 24.8], [1.73, 7.14, 25.35], [-0.02, 10.33, 25.31], [1.73, 9.03, 25.98], [0.08, 10.86, 28.75], [-0.08, 6.2, 28.19], [1.75, 9.35, 28.15], [0.15, 8.0, 29.0], [-1.73, 3.6, 7.36], [-1.73, 5.49, 7.88], [3.46, 8.83, 7.99], [5.19, 7.39, 8.43], [3.46, 9.18, 10.23], [-3.46, 4.57, 10.84], [5.19, 7.8, 10.77], [-3.46, 6.44, 11.44], [-1.73, 1.89, 13.01], [-1.73, 3.76, 13.69], [3.46, 6.99, 13.69], [-1.73, 5.63, 14.38], [3.46, 7.6, 15.92], [3.46, 9.47, 16.61], [-1.73, 6.24, 16.61], [-3.46, 4.88, 17.29], [5.19, 6.85, 18.83], [-1.73, 2.26, 19.52], [-3.46, 5.49, 19.52], [-1.73, 4.12, 20.21], [-3.46, 6.1, 21.75], [3.46, 7.97, 22.43], [-1.73, 4.74, 22.43], [-3.46, 3.37, 23.12], [-1.81, 5.33, 24.72], [5.18, 7.19, 25.47], [-3.44, 3.86, 25.31], [-1.84, 2.57, 26.2], [-3.62, 4.4, 28.78], [3.56, 6.16, 28.14], [-1.81, 3.05, 28.62], [3.37, 7.95, 28.93], [-1.27, 8.98, 48.63], [4.72, 4.66, 48.47], [1.21, 2.52, 47.63], [-2.0, 8.97, 46.56], [3.8, 4.67, 46.32], [-0.23, 4.66, 44.96], [-1.39, 11.13, 44.67], [2.34, 2.51, 43.72], [-0.83, 4.66, 42.75], [-1.93, 11.14, 42.39], [0.93, 4.65, 41.18], [-0.17, 2.5, 40.82], [-3.34, 8.97, 39.85], [0.42, 4.66, 38.88], [-0.68, 2.51, 38.52], [2.18, 4.65, 37.31], [1.08, 2.5, 36.95], [-2.09, 8.97, 35.98], [1.64, 4.66, 35.01], [0.55, 2.5, 34.67], [3.37, 4.68, 33.28], [2.29, 2.49, 33.12], [-0.98, 8.98, 32.13], [2.58, 4.71, 31.11], [1.7, 2.48, 30.9], [5.66, 6.82, 48.63], [-2.21, 2.51, 48.47], [1.21, 6.83, 47.63], [4.93, 6.82, 46.56], [3.8, 8.98, 46.32], [-0.23, 8.97, 44.96], [-1.39, 2.51, 44.67], [2.34, 6.82, 43.72], [-0.83, 8.97, 42.75], [-1.93, 2.51, 42.39], [0.93, 8.96, 41.18], [-0.17, 6.81, 40.82], [3.58, 6.82, 39.85], [0.42, 8.97, 38.88], [-0.68, 6.83, 38.52], [2.18, 8.96, 37.31], [1.08, 6.81, 36.95], [4.83, 6.82, 35.98], [1.64, 8.95, 35.05], [0.54, 6.81, 34.68], [3.43, 8.98, 33.45], [2.29, 6.83, 33.14], [6.01, 6.77, 32.13], [2.56, 9.02, 31.37], [1.74, 6.96, 30.9], [-1.27, 4.67, 48.63], [-2.21, 6.82, 48.47], [1.21, 11.14, 47.63], [-2.0, 4.66, 46.56], [-3.13, 6.82, 46.32], [-0.23, 0.35, 44.96], [-1.39, 6.82, 44.67], [-4.59, 4.66, 43.72], [6.09, 6.81, 42.75], [-1.93, 6.83, 42.39], [-5.99, 6.81, 41.18], [-0.17, 11.12, 40.82], [-3.34, 4.66, 39.85], [-6.51, 6.81, 38.88], [-0.68, 11.14, 38.52], [-4.74, 6.81, 37.31], [1.08, 11.12, 36.95], [-2.09, 4.66, 35.98], [-5.27, 6.82, 35.04], [0.51, 11.13, 34.7], [-3.54, 6.78, 33.36], [-4.63, 4.65, 33.22], [-0.96, 4.66, 31.8], [-4.41, 6.71, 31.23], [1.62, 11.03, 30.99]], "largest_force_eV_per_A": 0.072}, "notes_on_the_results": {"warnings": ["The slab of La₂O₂Te carries a field, by which its levels are put 0.19 eV higher at the interface than in its middle. The values are less sure for that.", "In the slab of La₂O₂Te, the elements' potentials have shifted from the bulk's by amounts that differ by 0.31 eV, and their mean places its edges.", "In r²SCAN's narrower gaps the two crystals' bands overlap, so charge that passes between them may make the offsets too small.", "The joined cell has rearranged, moving an atom of O in HgCdO₂ by 1.2 Å, and another search could end elsewhere."]}, "run_times": ["structure search with the learned potential PET-MAD and D3 (203 atoms): 408 s on 16 vCPUs (AMD EPYC).", "r²SCAN+rVV10 potentials and edges of a bulk crystal in our DFT code, 2 runs (4 to 5 atoms): 4 to 6 s each on 16 vCPUs (AMD EPYC).", "HSE06 band edges of a bulk crystal in our DFT code, 2 runs (4 to 5 atoms): 6 to 17 s each on 16 vCPUs (AMD EPYC, Intel Xeon).", "r²SCAN+rVV10 relaxation of a slab in our DFT code, 3 runs (75 to 203 atoms): 99 to 1,087 s each on 16 vCPUs (Intel Xeon).", "r²SCAN+rVV10 single point of a slab in our DFT code, 3 runs (75 to 203 atoms): 74 to 295 s each on 16 vCPUs (Intel Xeon)."]}